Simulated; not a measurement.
{"material": "P-62m Pt₂Ge(10-10) on R-3m SrZrN₂(10-14)", "family": "metals on semiconductors and insulators", "design": {"substrate": "SrZrN2", "film": "Pt2Ge", "fit": 1}, "method": "One abrupt interface between two stoichiometric slabs in vacuum, at 0 K, with the film strained to the substrate. Indices are on the axes of each space group's standard setting. Each crystal was relaxed beforehand in r²SCAN+rVV10 in VASP. The learned potential PET-MAD ranked its faces and endings, and with D3 chose the arrangement, and but for magnetic metals and some other magnets set the film's thinning and inner displacements and each slab's far face, which DFT holds as they are. r²SCAN+rVV10 in our DFT code (PAW, 480 eV, dipole correction) relaxed up to 6 Å on each side of the interface, and the same atoms of each slab alone, for up to three pairs of endings. The values are those of the pair with the highest work of separation less the cost of its two cuts, which is the potential's less what the bare slabs gain in DFT. Band edges are those of the unstrained bulk crystals in HSE06, plus any spin–orbit shift from r²SCAN in VASP, lined up by the atoms' potentials in each slab's middle, and followed to the interface along any field there.", "check_against_measurements": {"summary": "The barriers were compared with published measurements on 249 pairs, whatever face was measured and with a pair's two barriers related by its measured gap, and were 0.45 eV off for electrons and 0.53 for holes (root mean square), with the largest misses on wide gaps. Their differences between two substrates under one metal beat predicting none, though for electrons only narrowly without the gaps of over 5 eV, but those between two metals on one substrate didn't: they were 0.44 eV off against 0.38, though 70% of those measured at 0.2 eV or more had the right sign. The works were compared with those of 62 pairs, mostly from liquid drops on ceramics or glass and then raised by 28% (the median by which the solid metals' calculated surface energies exceed their liquids' measured surface tensions), and were 0.76 J/m² too high on average, most of all on nitrides, SiC and diamond, and their differences were worse than predicting none (1.04 against 0.54 J/m²). The dipole is unchecked. Where two metals' barriers were calculated to differ by 0.65 eV or more, the measured difference was typically a third of that, so a ranking of metals is the calculation's, and may not hold in real contacts. The 25 electron barriers that were calculated at 0.6 eV or less, with 1.5 eV or more for holes, were 0.5 eV too low on average. About a fifth of the library was added after this comparison: most of its magnets, ordered alloys and semimetals, every crystal of over 24 atoms, and those with Pr, Nd or a noble gas. Eleven electron barriers with those metals, seven of them Cr's, were then 0.77 eV off, or 0.43 without Cr on BN, which was 2.2 eV too low. Three more were stopped unfinished.", "properties": {"electron barrier": {"bar": "missed, with an error in a change of substrate of 0.63 eV, against a bar of 0.40 and 1.31 for predicting no change", "least_change_taken_as_resolved": "0.65 eV"}, "hole barrier": {"bar": "missed, with an error in a change of substrate of 0.80 eV, against a bar of 0.40 and 1.71 for predicting no change", "least_change_taken_as_resolved": "0.8 eV"}}, "failed": {"a barrier's change between two metals on one substrate": "an error of 0.44 eV, against a bar of 0.40 and 0.38 for predicting no change", "work of separation": "an error in a change of 1.04 J/m², against a bar of 0.45 and 0.54 for predicting no change"}}, "known_limit": "Against measurements of liquid metals on crystals with a gap, this method's works of separation did worse than predicting no change. They are those of ideal, clean faces, and can be many times the measured ones, above all on diamond, SiC and nitrides. Our DFT code often warns that a k-mesh, which is shifted off Γ, lacks the crystal's symmetry. For 107 bulk crystals with that warning, the HSE06 gaps were within 0.1 eV of VASP's. Its effect on the slabs is untested.", "warnings": ["Nothing tests how far the two crystals would react in time, or whether this interface could be grown. Other faces, endings or oxygen contents can give very different values."], "caution": "Some of these results are doubtful; see the notes after them.", "substrate": {"formula": "SrZrN2", "space_group": "R-3m", "lattice_lengths_A": [3.37, 3.37, 17.731], "face": "(10-14)", "cells_in_the_ending": 1, "outer_planes_before_relaxing": "SrZrN, N at 0.3 Å, SrZrN at 2.5 Å, N at 2.8 Å", "on_the_relaxed_bare_face": "each element's outermost atom lies at a depth of 0.0 Å for Sr, 0.2 Å for N and 0.4 Å for Zr", "hse06_gap_eV": 1.15, "r2scan_rvv10_gap_without_spin_orbit_coupling_eV": 0.6, "spin_orbit_coupling_included": true, "bare_ionisation_energy_eV": 3.5, "bare_electron_affinity_eV": 2.35}, "film": {"formula": "Pt2Ge", "space_group": "P-62m", "lattice_lengths_A": [6.712, 6.712, 3.548], "face": "(10-10)", "cells_in_the_ending": 1, "outer_planes_before_relaxing": "PtGe, Pt at 0.6 Å, Pt₂Ge at 2.2 Å", "on_the_relaxed_bare_face": "each element's outermost atom lies at a depth of 0.0 Å for Ge and 0.1 Å for Pt", "note": "The lattice lengths are the unstrained crystal's, and the bare levels the strained film's.", "bare_work_function_eV": 5.12}, "fit": "2 cells of Pt₂Ge(10-10) on 2 of SrZrN₂(10-14), with [1-210] along [1-210], in 47.7 Å² and 116 atoms; the film is strained by +0.4% and −0.3% in the plane and +0.0% along its normal", "values": {"electron_barrier_eV": 0.12, "hole_barrier_eV": 1.03, "work_of_separation_J_per_m2": 1.96, "shortest_distance_across_A": 2.09, "interface_dipole_eV": 2.65}, "standard_errors": {"electron_barrier_eV": 0.2, "hole_barrier_eV": 0.2, "interface_dipole_eV": 0.2}, "definitions": {"electron_barrier_eV": "The substrate's conduction edge less the Fermi level.", "hole_barrier_eV": "The Fermi level less the substrate's valence edge.", "work_of_separation_J_per_m2": "The energy to part the interface into two relaxed slabs, with the film still strained.", "shortest_distance_across_A": "The shortest distance between an atom of the substrate and one of the film.", "interface_dipole_eV": "How far joining raises the film's levels against the substrate's, from where a common vacuum level puts them.", "standard_errors": "Rough allowances for tied endings, a field in a slab, charge in r²SCAN's bands or a semimetal's gap on the k-mesh. They aren't statistical, and leave out the method's own error."}, "search": ["the learned potential PET-MAD, with D3's dispersion, relaxed 32 placings, and has a work of separation of 2.07 J/m² for this one", "SrZrN₂ ends, before relaxing and in one cell of its face, in SrZrN, N at 0.3 Å, SrZrN at 2.5 Å, N at 2.8 Å", "Pt₂Ge ends, before relaxing and in one cell of its face, in PtGe, Pt at 0.6 Å, Pt₂Ge at 2.2 Å"], "other_endings": [], "bonding": "shortest distance across 2.09 Å (Pt–N, the film's atom first); contacts within 1.17 times their covalent radii and 0.7 Å of both atoms' shortest: Pt–N 6.3 per nm² at 2.09–2.23 Å, Pt–Zr 2.1 per nm² at 2.93 Å, Ge–Sr 6.3 per nm² at 3.10–3.52 Å, Ge–Zr 4.2 per nm² at 3.21–3.32 Å, Pt–Sr 4.2 per nm² at 3.25–3.73 Å", "structure": {"cell_A": [[6.739, 0.0, 0.0], [0.0, 7.076, 0.0], [0.0, 0.0, 48.0]], "symbols": "N Sr Zr N N Sr Zr N N Sr Zr N N Sr Zr N N Sr Zr N N Sr Zr N N Sr Zr N N Sr Zr N N Sr Zr N N Sr Zr N N Sr Zr N N Sr Zr N N Sr Zr N N Sr Zr N N Sr Zr N N Sr Zr N N Sr Zr N N Sr Zr N N Sr Zr N N Sr Zr N Pt Ge Pt Pt Pt Ge Pt Ge Pt Pt Ge Pt Pt Pt Ge Pt Ge Pt Pt Ge Pt Pt Pt Ge Pt Ge Pt Pt Ge Pt Pt Pt Ge Pt Ge Pt", "substrate_atoms": 80, "positions_from_the_learned_potential_A": [[3.36, 1.75, 7.0], [1.68, 6.74, 6.78], [1.69, 3.19, 7.21], [3.36, 4.77, 7.22], [1.68, 3.31, 9.29], [3.37, 1.27, 9.45], [3.37, 4.92, 9.41], [1.68, 6.38, 9.58], [3.37, 4.93, 11.71], [1.68, 2.92, 11.87], [1.68, 6.46, 11.87], [3.37, 0.91, 12.03], [1.68, 6.54, 14.14], [3.37, 4.52, 14.31], [3.37, 0.99, 14.31], [1.68, 2.51, 14.47], [3.37, 1.07, 16.58], [1.68, 6.13, 16.74], [1.68, 2.59, 16.74], [3.37, 4.11, 16.9], [1.68, 2.67, 19.02], [3.37, 0.66, 19.18], [3.37, 4.2, 19.18], [1.68, 5.72, 19.34], [3.37, 4.28, 21.46], [1.68, 2.26, 21.62], [1.68, 5.8, 21.62], [3.37, 0.25, 21.78], [1.68, 5.88, 23.89], [3.37, 3.87, 24.06], [3.37, 0.33, 24.06], [1.68, 1.85, 24.22], [3.39, 0.39, 26.3], [1.68, 5.52, 26.5], [1.69, 1.9, 26.54], [3.37, 3.44, 26.6], [1.7, 1.97, 28.66], [6.71, 0.05, 29.16], [6.67, 3.59, 28.8], [1.69, 5.07, 28.86], [6.73, 1.75, 7.0], [5.05, 6.74, 6.78], [5.06, 3.19, 7.21], [6.73, 4.77, 7.22], [5.05, 3.31, 9.29], [0.0, 1.27, 9.45], [6.74, 4.92, 9.41], [5.05, 6.38, 9.58], [6.74, 4.93, 11.71], [5.05, 2.92, 11.87], [5.05, 6.46, 11.87], [6.74, 0.91, 12.03], [5.05, 6.54, 14.14], [6.74, 4.52, 14.31], [6.74, 0.99, 14.31], [5.05, 2.51, 14.47], [6.74, 1.07, 16.58], [5.05, 6.13, 16.74], [5.05, 2.59, 16.74], [6.74, 4.11, 16.9], [5.05, 2.67, 19.02], [6.74, 0.66, 19.18], [6.74, 4.2, 19.18], [5.05, 5.72, 19.34], [6.74, 4.28, 21.46], [5.05, 2.26, 21.62], [5.05, 5.8, 21.62], [6.74, 0.25, 21.78], [5.05, 5.88, 23.89], [6.74, 3.87, 24.06], [6.74, 0.33, 24.06], [5.05, 1.85, 24.22], [6.72, 0.4, 26.31], [5.06, 5.5, 26.43], [5.05, 1.87, 26.49], [0.0, 3.44, 26.64], [5.05, 2.02, 28.75], [3.44, 7.04, 29.22], [3.42, 3.61, 28.74], [5.06, 4.99, 28.79], [6.28, 1.02, 41.2], [4.45, 2.78, 41.22], [1.86, 2.79, 40.86], [3.75, 1.02, 39.53], [6.03, 2.79, 39.07], [1.23, 1.02, 39.25], [2.27, 2.79, 37.62], [4.62, 2.81, 37.19], [0.09, 1.02, 36.99], [3.52, 1.06, 35.69], [1.36, 3.03, 35.33], [5.51, 3.05, 34.91], [0.51, 1.18, 33.91], [2.94, 2.99, 33.22], [4.59, 1.17, 33.39], [4.71, 2.28, 30.97], [0.06, 2.9, 31.99], [1.96, 2.14, 30.76], [6.28, 4.55, 41.2], [4.45, 6.32, 41.22], [1.86, 6.32, 40.86], [3.75, 4.55, 39.53], [6.03, 6.32, 39.07], [1.23, 4.56, 39.25], [2.27, 6.33, 37.62], [4.62, 6.35, 37.19], [0.09, 4.56, 36.99], [3.42, 4.55, 35.72], [1.32, 6.35, 35.4], [5.57, 6.18, 34.99], [0.6, 4.66, 33.5], [3.03, 6.22, 33.51], [4.09, 4.64, 31.76], [5.68, 6.47, 32.13], [1.39, 0.05, 31.91], [1.69, 4.91, 30.95]], "relaxed_positions_A": [[3.36, 1.75, 7.0], [1.68, 6.74, 6.78], [1.69, 3.19, 7.21], [3.36, 4.77, 7.22], [1.68, 3.31, 9.29], [3.37, 1.27, 9.45], [3.37, 4.92, 9.41], [1.68, 6.38, 9.58], [3.37, 4.93, 11.71], [1.68, 2.92, 11.87], [1.68, 6.46, 11.87], [3.37, 0.91, 12.03], [1.68, 6.54, 14.14], [3.37, 4.52, 14.31], [3.37, 0.99, 14.31], [1.68, 2.51, 14.47], [3.37, 1.07, 16.58], [1.68, 6.13, 16.74], [1.68, 2.59, 16.74], [3.37, 4.11, 16.9], [1.68, 2.67, 19.02], [3.37, 0.66, 19.18], [3.37, 4.2, 19.18], [1.68, 5.72, 19.34], [3.37, 4.28, 21.46], [1.68, 2.26, 21.62], [1.68, 5.8, 21.62], [3.37, 0.25, 21.78], [1.68, 5.88, 23.89], [3.37, 3.87, 24.06], [3.37, 0.33, 24.06], [1.68, 1.85, 24.22], [3.39, 0.41, 26.32], [1.68, 5.52, 26.5], [1.69, 1.89, 26.53], [3.37, 3.44, 26.61], [1.7, 1.97, 28.68], [6.71, 0.06, 29.16], [6.67, 3.59, 28.78], [1.7, 5.07, 28.89], [6.73, 1.75, 7.0], [5.05, 6.74, 6.78], [5.06, 3.19, 7.21], [6.73, 4.77, 7.22], [5.05, 3.31, 9.29], [0.0, 1.27, 9.45], [6.74, 4.92, 9.41], [5.05, 6.38, 9.58], [6.74, 4.93, 11.71], [5.05, 2.92, 11.87], [5.05, 6.46, 11.87], [6.74, 0.91, 12.03], [5.05, 6.54, 14.14], [6.74, 4.52, 14.31], [6.74, 0.99, 14.31], [5.05, 2.51, 14.47], [6.74, 1.07, 16.58], [5.05, 6.13, 16.74], [5.05, 2.59, 16.74], [6.74, 4.11, 16.9], [5.05, 2.67, 19.02], [6.74, 0.66, 19.18], [6.74, 4.2, 19.18], [5.05, 5.72, 19.34], [6.74, 4.28, 21.46], [5.05, 2.26, 21.62], [5.05, 5.8, 21.62], [6.74, 0.25, 21.78], [5.05, 5.88, 23.89], [6.74, 3.87, 24.06], [6.74, 0.33, 24.06], [5.05, 1.85, 24.22], [6.72, 0.42, 26.32], [5.06, 5.51, 26.44], [5.05, 1.87, 26.46], [0.0, 3.44, 26.66], [5.06, 2.03, 28.8], [3.43, 7.06, 29.22], [3.43, 3.61, 28.74], [5.07, 4.99, 28.81], [6.23, 1.06, 41.22], [4.4, 2.83, 41.23], [1.82, 2.83, 40.87], [3.71, 1.06, 39.55], [5.99, 2.83, 39.08], [1.18, 1.06, 39.26], [2.23, 2.84, 37.63], [4.58, 2.86, 37.2], [0.05, 1.07, 37.0], [3.51, 1.09, 35.69], [1.29, 3.08, 35.34], [5.45, 3.19, 34.91], [0.4, 1.24, 33.93], [2.92, 3.02, 33.17], [4.56, 1.23, 33.45], [4.73, 2.28, 31.0], [0.06, 2.98, 32.04], [1.93, 2.15, 30.77], [6.23, 4.6, 41.22], [4.4, 6.37, 41.23], [1.82, 6.37, 40.87], [3.71, 4.6, 39.55], [5.99, 6.37, 39.08], [1.18, 4.6, 39.26], [2.23, 6.37, 37.63], [4.58, 6.4, 37.2], [0.05, 4.61, 37.0], [3.3, 4.6, 35.69], [1.33, 6.43, 35.39], [5.55, 6.17, 35.03], [0.63, 4.76, 33.49], [3.06, 6.22, 33.43], [4.15, 4.66, 31.69], [5.65, 6.54, 32.17], [1.33, 0.07, 31.95], [1.75, 4.93, 30.97]], "largest_force_eV_per_A": 0.075}, "notes_on_the_results": {"warnings": ["The Fermi level has reached r²SCAN's own conduction band, whose carriers hold it back, so the barriers are less sure. The edges are read just behind the relaxed atoms.", "The joined cell has rearranged, moving an atom of Pt in Pt₂Ge by 1.9 Å, and another search could end elsewhere."]}, "run_times": ["structure search with the learned potential PET-MAD and D3 (116 atoms): 218 s on 16 vCPUs (AMD EPYC).", "r²SCAN+rVV10 potentials and edges of a bulk crystal in our DFT code (4 atoms): 5 s on 16 vCPUs (AMD EPYC).", "HSE06 band edges of a bulk crystal in our DFT code (4 atoms): 13 s on 16 vCPUs (AMD EPYC).", "r²SCAN+rVV10 relaxation of a slab in our DFT code, 3 runs (36 to 116 atoms): 60 to 608 s each on 16 vCPUs (AMD EPYC, Intel Xeon).", "r²SCAN+rVV10 single point of a slab in our DFT code, 3 runs (36 to 116 atoms): 79 to 993 s each on 16 vCPUs (AMD EPYC, Intel Xeon)."]}